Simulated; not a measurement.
{"formula": "BaAs2", "space_group": "P2_1/c", "property": "band gap", "method": {"name": "HSE06, without phonons or spin–orbit coupling, but for the values that name the coupling", "program": "dft", "known_error": "In our tests on 27 semiconductors to which it gave under 1 eV, HSE06 missed the measured gap by 0.2 eV on average."}, "notes": ["HSE06's band edges were sought on its k-mesh, at points where the ground state's bands lie at or near their edges, and where its own levels pointed to a narrower gap. So a place that symmetry doesn't fix is usually taken from those bands, and is only rough.", "Coordinates of k are in the reciprocal axes of the conventional cell."], "values": {"band_gap_eV": 0.92, "gap_type": "indirect", "valence_top_at": "near k = (0.22, 0, 0.15)", "conduction_bottom_at": "Γ", "least_direct_gap_eV": 1.03, "least_direct_gap_at": "Γ", "band_gap_with_spin_orbit_eV": 0.91}, "structure": {"cell": {"a": 6.603, "b": 12.655, "c": 8.099, "beta": 127.42}, "sites": [["Ba", "2a", 0, 0, 0], ["Ba", "4e", 0.2779, 0.1679, 0.6729], ["As", "4e", 0.1598, 0.7011, 0.3409], ["As", "4e", 0.3217, 0.6195, 0.9584], ["As", "4e", 0.4427, 0.5959, 0.3134]], "relaxed_in": "r²SCAN+rVV10", "starting_structure": "a guess, made by putting other elements into another crystal's structure, and relaxing or resizing it with learned potentials"}, "ground_state": {"method": "r²SCAN+rVV10", "program": "dft", "energy_above_hull_meV_per_atom": 1, "band_gap_eV": 0.61, "magnetic_order": "none"}, "notes_on_the_results": {"notes": ["The gap with spin–orbit coupling is HSE06's, less the 0.01 eV that the coupling takes from the gap in r²SCAN on this structure."]}, "run_times": {"this_property": ["HSE06 single point with band energies (18 atoms, 32 k-points, bands at 3 k-points): 37 s on 32 vCPUs (AMD EPYC).", "r²SCAN single point (18 atoms, 18 k-points): 16 s on 4 vCPUs (AMD EPYC).", "r²SCAN single point (18 atoms, 80 k-points): 15 s on 16 vCPUs (AMD EPYC).", "r²SCAN single point with band energies, 2 runs (18 atoms, 48 k-points): 17 s (bands at 15 k-points) and 42 s (bands at 108 k-points) on 16 vCPUs (AMD EPYC).", "r²SCAN+SOC single point with band energies (18 atoms, 32 k-points, with a search for the band edges over many further k-points): 33 s on 16 vCPUs (AMD EPYC).", "Together these used 49 vCPU-minutes.", "Of these, the runs added for a study of the band edges with spin–orbit coupling (methods run: r²SCAN, r²SCAN+SOC) used 30 vCPU-minutes.", "A calculation may also rest on runs that weren't added for it."]}}